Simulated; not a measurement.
{"film": "amorphous In–Zn oxide (In:Zn = 1:3)", "defect": "one F in place of an O", "series": "F atoms in place of O in amorphous In–Zn oxide (In:Zn = 1:3), from site to site", "method": "Plane-wave PAW DFT in our DFT code, at the one k-point (¼, ¼, ¼) and at the film's own fixed lattice. r²SCAN found the structures, with the middle of a smooth cutoff at 330 eV in the searches and then at 540 eV. HSE06, DD-PBE0 and HISS are single points at those structures, at 510 eV. DD-PBE0 has 1/ε∞ = 0.252 of exact exchange, by the film's calculated ε∞, and HISS is a double range-separated hybrid. An even number of electrons was relaxed without spin, and then tested for a lower magnetic state in r²SCAN, but not in the hybrids. \"HSE06, relaxed\" is no single point, but has each structure converged again in HSE06. At each charge DFT relaxed starting structures about the site. Where a first round of those gave a form of the wanted sort, with an even number of electrons, a learned potential proposed more. The lowest form of that sort was taken, which needn't be the lowest in the cell. Where hops were searched, it then settled, step by step, into any lower minimum that it reaches with its charge kept, either over less than 0.2 eV or, if that minimum is no hop away, by a way no higher than its lowest hop. The film wasn't annealed about it. At +1 it's the ion F⁻ at the chosen O's site, or within 2.5 Å of it. At −1, r²SCAN searched for a form that traps two further electrons on metals, of which one lies within 4.2 Å of that site or of the ion. Where there is none, or the level (+1/−1) lies over the conduction edge, it's a shallow donor as far as this search shows, and any such trap is at most metastable. Its starts had the ion at or beside its site, so that form and level are for an ion that has had no time to diffuse away. Parting into a neutral vacancy and a distant ion is often lower, and is estimated apart, where both were calculated. That adds the vacancy's formation energy to that of the added ion that is its cell's lowest in r²SCAN, with no interaction or barrier. Charge 0 wasn't searched, since all three traps of one electron that we tested gave it to the band in a larger cell. A hop moves the defect by over 1.5 Å, or changes which anions are bonded to each other. It keeps its charge all the way, and in r²SCAN has a barrier back of at least 0.15 eV. Ways on which the charge leaves for a band weren't aimed at, and don't count. A move of under 2.5 Å counts only if the ion both loses a metal and gains one. Changing places with an O was hardly searched. A hop may only cross the void that it's in, and leaving that can take several times as much, so the lowest doesn't show how mobile it is. Its hops were aimed at places between the film's atoms. Most leave its own site vacant, though an O may move in. Those by way of a second vacancy, which may be far lower, weren't searched. A hop's barrier is r²SCAN's highest saddle over the start, with no zero-point energy or correction for images. Where it has several, those within 0.1 eV of that one were tested too, and some lower ones, as where its prefactor is large. Its rate adds the waiting time over any of them that lengthens the wait by a quarter or more in some method. An untested one may still be the slowest. A rate is along that one way, and counts no time in any minimum but the start. A hop's end may fall further. A single hop may be undone, so these aren't the activation energies of diffusion. Climbing-image nudged elastic bands (NEBs) ran towards the likeliest neighbouring minima. A saddle was sought at each hump, and any that converged was relaxed down both sides, until saddles, or NEBs with no hump, joined the two ends, or a few rounds had run. The lowest hops found are given, with each sort of end in turn. Rates are from harmonic transition-state theory with quantum modes and no thermal expansion, times Skodje and Truhlar's tunnelling factor for a parabolic barrier. A prefactor is one saddle's rate divided by exp(−barrier/kT), so it includes the zero-point energy, which the barrier leaves out. Every method's rate has r²SCAN's prefactor, in which any other mode within 15 cm⁻¹ of zero counts as 15. The modes are the whole cell's, at the lower cutoff. Structures and charges are r²SCAN's. A way that was still unjoined after a few rounds of NEBs was dropped, unless those put it under every joined hop, in which case more were run. In, Ga and Zn count as bonded to O, F or N within 2.65, 2.35 and 2.5 Å, and to Cl within 0.35 more. Two anions are bonded within 2.1 Å, or 2.3 with Cl. A metal's count of O leaves out an added O₂. Its bond to O is broken or made if it passes that length by 0.15 Å on both sides.", "film's_making": "The film is modelled by 7 cubic, periodic and stoichiometric cells of 153 atoms, with no surface and no hydrogen of their own. A learned potential cooled each from a melt, at 30 K/ps from 1,900 to 700 K, at no pressure. Most compositions were cooled more slowly, but those like this one then tend to crystallise. 3 more of this film's cells were dropped for beginning to crystallise. r²SCAN relaxed the cells to zero pressure, though a cube keeps a shear stress of about 1 GPa, and aged them: it put a vacancy (neutral, and +2) or a proton at each O, or a hydride beside each metal atom, relaxed, undid that and relaxed again, and kept any form that was over 0.04 eV lower with no O–O or metal–metal bond. A wider search can still find lower ones. A sputtered or ALD film isn't made so, and its structure may differ.", "known_errors": "At 14 sites of seven such defects in two compositions, r²SCAN's search was repeated with about twice the starts and paths. Two, of F and Cl in an O's place, found lower starts and hadn't ended. Of the others' 14 lowest barriers, eight stayed within 0.05 eV, and six fell, by 3 to 23%, so a lower hop is often missed. Converged again in cells four times as large, in r²SCAN at the lower cutoff, 13 barriers moved by 0.06 eV (root mean square; 4% of their mean), and one of them by about 20%. Another, which moves 26 atoms, didn't converge there. At the same structures, 94 r²SCAN barriers, none of them O₂'s, differed in VASP by 0.05 eV (root mean square; 4% of their mean), and the oxide ion's by 9%. Against the RPA at the same structures, 131 barriers of F, Cl, N₂ and the oxide ion differed by 8% in r²SCAN, 4% in HSE06, 5% in DD-PBE0 and 14% in HISS (root mean squares, over their mean of 1.3 eV). These defects' prefactors weren't tested, and nor was the harmonic approximation.", "lab_check": "We know of no measured barrier or rate that is surely this defect's, so these values are unchecked.", "cell": {"atoms": "In18 Zn54 O81", "side_Å": 12.27, "film's_density_g/cm³": 6.03}, "site": "cell 2, site 141 (InZn3), an O that was chosen at random, apart from its cell's others", "charges": [{"charge": "+1", "start": {"it_is": "a fluoride ion", "its_anions": [{"atom": "F", "its_metals_(and_how_many_O_each_has)": "Zn at 2.02 Å (3 O), Zn at 2.17 Å (3 O), Zn at 2.33 Å (3 O), In at 2.45 Å (5 O)", "Bader_charge_e": -0.8}]}, "search": "40 relaxations at neighbouring places, 62 NEBs and 52 saddles, some of which may be the same", "hops": [{"hop": "F moves to another place", "its_move_Å": 2.38, "its_metals": {"kept": "Zn", "lost": "InZn2", "gained": "InZn"}, "from_its_site_at_the_start_and_the_end_Å": [0.1, 2.4], "an_O_ends_within_1_Å_of_where_it_was": true, "saddles_on_the_way": 8, "film's_change": {"furthest_move": "O by 3.40 Å", "move_over_0.5_Å": "10 O, 1 F, 9 Zn and 2 In", "bonds_broken": "2 In–O and 12 Zn–O", "bonds_made": "4 In–O and 12 Zn–O"}, "saddle": {"its_unstable_mode_moves_most": "O", "its_anions": [{"atom": "F", "its_metals_(and_how_many_O_each_has)": "Zn at 2.04 Å (4 O), Zn at 2.18 Å (3 O), Zn at 2.26 Å (4 O), Zn at 2.28 Å (4 O), In at 2.55 Å (6 O)", "Bader_charge_e": -0.81}], "moving_O's_metals": "Zn at 1.89 Å (4 O), Zn at 2.02 Å (4 O), In at 2.22 Å (6 O)", "atoms_within_3.5_Å_of_the_moving_O_xyz": "O 0.00 0.00 0.00; Zn -0.08 -0.60 1.79; Zn -1.96 0.47 -0.08; In 1.20 0.79 -1.69; F -1.03 1.92 -1.17; Zn 0.22 -2.18 -1.29; Zn -0.03 2.57 0.65; O 0.04 -0.88 -2.68; O 2.81 0.39 -0.33; O -2.07 0.41 2.06; Zn 2.46 0.82 1.51; O 1.60 -0.40 2.75; O -1.49 -2.84 -0.66; O -3.16 -0.72 -1.03; O -0.75 -2.25 2.50; O 1.73 2.65 1.50", "imaginary_wavenumber_cm⁻¹": 179}, "end": {"it_is": "a fluoride ion", "its_anions": [{"atom": "F", "its_metals_(and_how_many_O_each_has)": "Zn at 2.00 Å (4 O), Zn at 2.02 Å (4 O), In at 2.30 Å (4 O)", "Bader_charge_e": -0.81}]}, "end_over_the_start_eV": {"r²SCAN": 0.78, "HSE06": 0.93, "DD-PBE0": 0.93, "HISS": 0.89, "HSE06, relaxed": 0.95}, "barrier_eV": {"r²SCAN": 1.47, "HSE06": 1.69, "DD-PBE0": 1.69, "HISS": 1.78, "HSE06, relaxed": 1.71}, "barrier's_range_across_methods": {"eV": 0.31, "percent_of_their_mean": 19}, "zero-point_change_eV": 0.0, "rates": {"100 °C": {"prefactor_THz": 1.9, "log10_of_the_rate_per_second": {"r²SCAN": -7.6, "HSE06": -10.6, "DD-PBE0": -10.6, "HISS": -11.8, "HSE06, relaxed": -10.8}, "range_in_decades": 4.2}, "250 °C": {"prefactor_THz": 1.9, "log10_of_the_rate_per_second": {"r²SCAN": -1.9, "HSE06": -4.0, "DD-PBE0": -4.0, "HISS": -4.9, "HSE06, relaxed": -4.2}, "range_in_decades": 3.0}, "400 °C": {"prefactor_THz": 2.0, "log10_of_the_rate_per_second": {"r²SCAN": 1.3, "HSE06": -0.4, "DD-PBE0": -0.4, "HISS": -1.0, "HSE06, relaxed": -0.5}, "range_in_decades": 2.3}}, "notes": ["Much of the cell rearranges on the way, so its barrier and prefactor may depend strongly on the cell's size."]}], "barriers_of_the_other_hops_that_were_found,_in_r²SCAN_at_the_lower_cutoff_eV": [1.54, 1.7, 1.72, 2.57, 2.91, 3.16, 3.7], "notes": ["While its hops were searched, it settled 0.14 eV under the first search's lowest form, in r²SCAN, and they start from there.", "r²SCAN's search also met a minimum 0.94 eV under the start, with the defect 3.1 Å away and 2 of the atoms moved by over 0.5 Å."]}], "note_on_the_runs": "A run of rough relaxations has up to four, with the time of all and the steps of the longest.", "run_times": ["rough r²SCAN relaxations of a search, in our DFT code, 11 runs (153 atoms): 336 to 2,339 s each on 4 vCPUs (AMD EPYC, AMD EPYC 9755, Intel Xeon).", "rough r²SCAN bands, with their saddles and descents, in our DFT code, 62 runs (153 atoms): 149 to 5,280 s each on 4 vCPUs (AMD EPYC, AMD EPYC 9755, Intel Xeon).", "r²SCAN saddle search and single point, in our DFT code (153 atoms): 361 s on 8 vCPUs (AMD EPYC 9755).", "single points in HSE06, DD-PBE0, HISS, with the search for lower states, in our DFT code, 2 runs (153 atoms): 63 s each on one H100.", "HSE06 saddle search and single point, in our DFT code (153 atoms): 24 s on one H100.", "r²SCAN relaxation and single point, in our DFT code (153 atoms): 139 s on 8 vCPUs (AMD EPYC).", "HSE06 relaxation and single point, in our DFT code (153 atoms): 22 s on one H100.", "the whole cell's rough r²SCAN force constants, by finite differences, in our DFT code, 2 runs (153 atoms): 154 to 164 s each on one H100."]}